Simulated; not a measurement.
{"series": "Pairs of an interstitial F with a defect on a site of C in 4H-SiC, at the charge 0", "what_changes": "the partner", "about": "These values are gathered from the members' own records, and the series may have further members that aren't given here. A pair of members is compared in the methods that have both. The methods disagree on it if two put it in opposite orders, each by more than any stated margin, and it's otherwise too close to tell if one is within that margin. Signs are counted likewise. A percentage is null where the mean size is within the margin. Agreement between methods doesn't show that they're right.", "quantities": [{"quantity": "the relaxation volume, in Å³", "methods_and_checks": ["Plane-wave PAW DFT, from supercells' stresses, with each method on its own lattice. Against measurements, and as a share of their mean size, HSE06 missed the volumes of 12 dopants in Si, Ge, GaAs and diamond by 20% on average, the pressure shifts of 16 levels in Si, Ge, GaAs and InP by 19%, and the traceless dipoles of 6 defects in Si and diamond by 26%, with every clear sign right. Most of those levels' shifts are largely the band's own. No other host was checked, and so no oxide or nitride."], "members": [{"member": "B on a site of C", "HSE06": 14.3, "DD-r²SCAN": 14.3, "r²SCAN": 14.5}, {"member": "Cl on a site of C", "HSE06": 19.7, "DD-r²SCAN": 19.9, "r²SCAN": 20.1}, {"member": "F on a site of C", "HSE06": 11.8, "DD-r²SCAN": 11.7, "r²SCAN": 12.1}, {"member": "N on a site of C", "HSE06": 5.7, "DD-r²SCAN": 5.8, "r²SCAN": 6.1}, {"member": "O on a site of C", "HSE06": 10.7, "DD-r²SCAN": 10.9, "r²SCAN": 11.0}, {"member": "P on a site of C", "HSE06": 19.6, "DD-r²SCAN": 19.8, "r²SCAN": 20.1}, {"member": "S on a site of C", "HSE06": 17.5, "DD-r²SCAN": 17.6, "r²SCAN": 18.0}], "agreement": {"margin": 0.7, "all methods": {"on_each_member's_sign": {"agree": 7, "disagree": 0}, "on_each_pair's_order": {"agree": 20, "disagree": 0, "too_close_to_tell": 1}}, "DD-r²SCAN against HSE06": {"on_each_member's_sign": {"agree": 7, "disagree": 0}, "on_each_pair's_order": {"agree": 20, "disagree": 0, "too_close_to_tell": 1}, "mean_difference": 0.1, "mean_absolute_difference_as_percent_of_the_mean_size": 0.9, "mean_absolute_difference_in_changes_between_members_as_percent_of_their_mean_size": 2.1}, "r²SCAN against HSE06": {"on_each_member's_sign": {"agree": 7, "disagree": 0}, "on_each_pair's_order": {"agree": 20, "disagree": 0, "too_close_to_tell": 1}, "mean_difference": 0.371, "mean_absolute_difference_as_percent_of_the_mean_size": 2.6, "mean_absolute_difference_in_changes_between_members_as_percent_of_their_mean_size": 2.1}}}]}